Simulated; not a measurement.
{"formula": "HfSn(BO3)2", "space_group": "R-3", "property": "infrared spectrum", "method": {"name": "r²SCAN, from the harmonic vibrations at Γ and the Born charges", "program": "dft", "known_error": "In our tests of r²SCAN on 200 measured infrared and Raman lines of 41 crystals, half of the frequencies were within 1.6% and nine in ten within 7%, soft ones worst, but no intensity was compared with a measurement."}, "notes": ["By symmetry, the optical modes are 4Ag + 4Eg, seen in Raman spectra alone; and 5Au + 5Eu, seen in infrared spectra alone.", "Only a few kinds of bond are examined in naming a mode's motion, so it may also stretch others.", "The lines are at their harmonic, transverse frequencies. Stability away from Γ wasn't calculated. Intensities are areas, averaged over directions and for a mole of the formula as it's written. A relative one has the largest as 100, and is null where symmetry forbids the line. Brackets give the direction of the field that is absorbed. Only the main shares of the kinetic energy are given.", "The values leave out spin–orbit coupling.", "The remaining notes are on the crystal's structure and ground state.", "The gap in r²SCAN is typically 20 to 30% too narrow, by our tests."], "values": {"infrared_active_lines": 10, "strongest_line_cm-1": 1214, "its_intensity_km_per_mol": 7190, "total_intensity_km_per_mol": 12047, "highest_polar_longitudinal_frequency_cm-1": 1364, "lines": [{"frequency_cm-1": 51, "symmetry": "Au (∥ c)", "relative_intensity": 10, "raman_active": false, "kinetic_energy": "Sn 57%, O 35%"}, {"frequency_cm-1": 58, "symmetry": "Eu (⊥ c)", "relative_intensity": 7, "raman_active": false, "kinetic_energy": "Sn 69%, O 16%"}, {"frequency_cm-1": 155, "symmetry": "Au (∥ c)", "relative_intensity": 0, "raman_active": false, "kinetic_energy": "O 96%", "motion": "turns BO₃ groups"}, {"frequency_cm-1": 166, "symmetry": "Eu (⊥ c)", "relative_intensity": 5, "raman_active": false, "kinetic_energy": "O 78%, Hf 18%", "motion": "turns BO₃ groups"}, {"frequency_cm-1": 177, "symmetry": "Eg", "relative_intensity": null, "raman_active": true, "kinetic_energy": "O 90%", "motion": "shifts BO₃ groups"}, {"frequency_cm-1": 228, "symmetry": "Ag", "relative_intensity": null, "raman_active": true, "kinetic_energy": "O 92%", "motion": "turns BO₃ groups"}, {"frequency_cm-1": 246, "symmetry": "Au (∥ c)", "relative_intensity": 7, "raman_active": false, "kinetic_energy": "Hf 54%, O 27%"}, {"frequency_cm-1": 261, "symmetry": "Eu (⊥ c)", "relative_intensity": 24, "raman_active": false, "kinetic_energy": "O 71%, Hf 25%"}, {"frequency_cm-1": 379, "symmetry": "Eg", "relative_intensity": null, "raman_active": true, "kinetic_energy": "O 95%", "motion": "turns BO₃ groups"}, {"frequency_cm-1": 422, "symmetry": "Ag", "relative_intensity": null, "raman_active": true, "kinetic_energy": "O 77%, B 23%", "motion": "shifts BO₃ groups"}, {"frequency_cm-1": 594, "symmetry": "Eu (⊥ c)", "relative_intensity": 3, "raman_active": false, "kinetic_energy": "O 87%", "motion": "bends BO₃ groups"}, {"frequency_cm-1": 626, "symmetry": "Eg", "relative_intensity": null, "raman_active": true, "kinetic_energy": "O 89%", "motion": "bends BO₃ groups"}, {"frequency_cm-1": 703, "symmetry": "Au (∥ c)", "relative_intensity": 7, "raman_active": false, "kinetic_energy": "B 81%, O 19%", "motion": "bends BO₃ groups"}, {"frequency_cm-1": 728, "symmetry": "Ag", "relative_intensity": null, "raman_active": true, "kinetic_energy": "B 69%, O 31%", "motion": "bends BO₃ groups"}, {"frequency_cm-1": 966, "symmetry": "Au (∥ c)", "relative_intensity": 2, "raman_active": false, "kinetic_energy": "O 99%", "motion": "stretches B–O symmetrically"}, {"frequency_cm-1": 994, "symmetry": "Ag", "relative_intensity": null, "raman_active": true, "kinetic_energy": "O 100%", "motion": "stretches B–O symmetrically"}, {"frequency_cm-1": 1214, "symmetry": "Eu (⊥ c)", "relative_intensity": 100, "raman_active": false, "kinetic_energy": "B 76%, O 24%", "motion": "stretches B–O antisymmetrically"}, {"frequency_cm-1": 1245, "symmetry": "Eg", "relative_intensity": null, "raman_active": true, "kinetic_energy": "B 74%, O 26%", "motion": "stretches B–O antisymmetrically"}]}, "structure": {"cell": {"a": 5.029, "c": 16.495}, "sites": [["Hf", "3a", 0, 0, 0], ["Sn", "3b", 0, 0, 0.5], ["B", "6c", 0, 0, 0.2599], ["O", "18f", 0.0368, 0.4246, 0.4076]], "relaxed_in": "r²SCAN", "starting_structure": "a guess, made by putting other elements into a structure that a learned potential had relaxed, and scaling its cell"}, "ground_state": {"method": "r²SCAN", "program": "dft", "energy_above_hull_meV_per_atom": 68, "magnetic_order": "none"}, "notes_on_the_results": {"notes": ["The Born charges, as means over directions and each element's atoms, are 5.58 for Hf, 3.66 for Sn, 2.43 for B and −2.35 for O. A line's dipole needn't follow from the mean Born charges, since their principal values run from 0.62 to 3.33 for B and from −3.33 to −1.00 for O."]}, "run_times": {"this_property": ["r²SCAN DFPT Γ-point phonons, permittivity and Born charges with their ground state (10 atoms, 81 k-points, further k-points of its own for the field's response): 9 s on 16 vCPUs (AMD EPYC)."]}}